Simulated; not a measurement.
{"formula": "Hf6Zn6O", "space_group": "Fd-3m", "property": "plasma frequency and Fermi velocity", "method": {"name": "r²SCAN", "program": "The DFT code and BoltzTraP2 26.3.1", "known_error": "In our tests on 28 metals, its plasma frequencies missed the measured ones by 13% in the median and were mostly too high, most of all in the magnets Fe and FeSn, at 1.7 and 2.6 times the measured."}, "notes": ["BoltzTraP2 interpolated the bands from 145 irreducible k-points. The sums over the Fermi surface are at 300 K, without spin–orbit coupling. The plasma frequency is Drude's, unscreened. All electrons are taken to have one mean free path λ, which isn't calculated. Correlations that make electrons heavier are left out."], "values": {"plasma_frequency_eV": 2.08, "rms_fermi_velocity_1e5_m_per_s": 1.79, "resistivity_times_mean_free_path_1e-16_ohm_m2": 22.6}, "structure": {"origin_choice": 2, "cell": {"a": 11.871}, "sites": [["Hf", "48f", 0.4311, 0.125, 0.125], ["Zn", "16c", 0, 0, 0], ["Zn", "32e", 0.2071, 0.2071, 0.2071], ["O", "8b", 0.375, 0.375, 0.375]], "relaxed_in": "r²SCAN", "starting_structure": "a guess, made by putting other elements into another crystal's structure, and relaxing or resizing it with learned potentials"}, "ground_state": {"method": "r²SCAN", "program": "dft", "energy_above_hull_meV_per_atom": 0, "magnetic_order": "none"}, "notes_on_the_results": {"notes": ["On their own k-mesh, these sums have 0.83 states per eV and atom at the Fermi level."]}, "run_times": {"this_property": ["r²SCAN single point with band energies, 7 runs (26 atoms, 5×5×5 k-mesh): from 12 s (bands at 16 k-points) to 92 s (bands at 320 k-points) on 16 vCPUs (AMD EPYC), summing to 5.4 min.", "BoltzTraP2, band interpolation and Boltzmann transport, 4 runs (26 atoms, 11 bands): from 3 s (16 irreducible k-points) to 5 s (145 irreducible k-points) on 4 vCPUs (AMD EPYC), summing to 15 s.", "Together these used 87 vCPU-minutes."]}}